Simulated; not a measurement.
{"series": "Paramagnetic pairs with a vacancy of O in quartz-type GeO₂, at the charge +1", "what_changes": "its partner (a small v is a vacancy)", "about": "These values are gathered from the members' own records, and the series may have further members that aren't given here. A pair of members is compared in the methods that have both. The methods disagree on it if two put it in opposite orders, each by more than any stated margin, and it's otherwise too close to tell if one is within that margin. Signs are counted likewise. A percentage is null where the mean size is within the margin. Agreement between methods doesn't show that they're right.", "quantities": [{"quantity": "the principal hyperfine coupling of ⁷³Ge, for the shell and along the axis where it's largest in HSE06, in MHz", "methods_and_checks": ["These are calculated by DFT in VASP, in HSE06, a dielectric-dependent PBE0, r²SCAN and PBEsol, all at HSE06's static structure, with no spin–orbit coupling. Even in the hybrids, a small isotropic part can be off by tens of per cent or more for that reason, as each record's tests on radicals show. Each cell has one k-point. For the same spin density a coupling goes as 1/S. Against measured couplings, HSE06's median error in size was 7% for nuclei other than transition-metal guests' own, which passed our check, and 39% for those, which missed it: d³ and d⁵ ions were too small, and the d⁷ and d⁸ ions of Co, Ni and Cu too large."], "members": [{"member": "Hf_Ge, S = 1/2", "note": "never the lowest charge", "HSE06": -695.0, "DD-PBE0": -711.0, "r²SCAN": -677.0, "PBEsol": -641.0}, {"member": "v_Ge, S = 1/2", "HSE06": 28.1, "DD-PBE0": 29.0, "r²SCAN": 28.7, "PBEsol": 27.4}, {"member": "v_O, S = 1/2", "note": "never the lowest charge", "HSE06": -435.0, "DD-PBE0": -450.0, "r²SCAN": -419.0, "PBEsol": -397.0}], "agreement": {"margin": 1.0, "all methods": {"on_each_member's_sign": {"agree": 3, "disagree": 0}, "on_each_pair's_order": {"agree": 3, "disagree": 0}}, "DD-PBE0 against HSE06": {"on_each_member's_sign": {"agree": 3, "disagree": 0}, "on_each_pair's_order": {"agree": 3, "disagree": 0}, "mean_difference": -10.0, "mean_absolute_difference_as_percent_of_the_mean_size": 2.8, "mean_absolute_difference_in_changes_between_members_as_percent_of_their_mean_size": 2.3}, "r²SCAN against HSE06": {"on_each_member's_sign": {"agree": 3, "disagree": 0}, "on_each_pair's_order": {"agree": 3, "disagree": 0}, "mean_difference": 11.5, "mean_absolute_difference_as_percent_of_the_mean_size": 3.0, "mean_absolute_difference_in_changes_between_members_as_percent_of_their_mean_size": 2.4}, "PBEsol against HSE06": {"on_each_member's_sign": {"agree": 3, "disagree": 0}, "on_each_pair's_order": {"agree": 3, "disagree": 0}, "mean_difference": 30.4, "mean_absolute_difference_as_percent_of_the_mean_size": 8.0, "mean_absolute_difference_in_changes_between_members_as_percent_of_their_mean_size": 7.6}}}, {"quantity": "the principal hyperfine coupling of ¹⁷O, for the shell and along the axis where it's largest in HSE06, in MHz", "methods_and_checks": ["These are calculated by DFT in VASP, in HSE06, a dielectric-dependent PBE0, r²SCAN and PBEsol, all at HSE06's static structure, with no spin–orbit coupling. Even in the hybrids, a small isotropic part can be off by tens of per cent or more for that reason, as each record's tests on radicals show. Each cell has one k-point. For the same spin density a coupling goes as 1/S. Against measured couplings, HSE06's median error in size was 7% for nuclei other than transition-metal guests' own, which passed our check, and 39% for those, which missed it: d³ and d⁵ ions were too small, and the d⁷ and d⁸ ions of Co, Ni and Cu too large."], "members": [{"member": "Hf_Ge, S = 1/2", "note": "never the lowest charge", "HSE06": -129.0, "DD-PBE0": -129.0, "r²SCAN": -133.0, "PBEsol": -130.0}, {"member": "v_Ge, S = 1/2", "HSE06": -313.0, "DD-PBE0": -321.0, "r²SCAN": -367.0, "PBEsol": -248.0}, {"member": "v_O, S = 1/2", "note": "never the lowest charge", "HSE06": -87.6, "DD-PBE0": -88.6, "r²SCAN": -91.3, "PBEsol": -86.2}], "agreement": {"margin": 1.0, "all methods": {"on_each_member's_sign": {"agree": 3, "disagree": 0}, "on_each_pair's_order": {"agree": 3, "disagree": 0}}, "DD-PBE0 against HSE06": {"on_each_member's_sign": {"agree": 3, "disagree": 0}, "on_each_pair's_order": {"agree": 3, "disagree": 0}, "mean_difference": -3.0, "mean_absolute_difference_as_percent_of_the_mean_size": 1.7, "mean_absolute_difference_in_changes_between_members_as_percent_of_their_mean_size": 3.5}, "r²SCAN against HSE06": {"on_each_member's_sign": {"agree": 3, "disagree": 0}, "on_each_pair's_order": {"agree": 3, "disagree": 0}, "mean_difference": -20.6, "mean_absolute_difference_as_percent_of_the_mean_size": 11.7, "mean_absolute_difference_in_changes_between_members_as_percent_of_their_mean_size": 22.3}, "PBEsol against HSE06": {"on_each_member's_sign": {"agree": 3, "disagree": 0}, "on_each_pair's_order": {"agree": 3, "disagree": 0}, "mean_difference": 21.8, "mean_absolute_difference_as_percent_of_the_mean_size": 12.7, "mean_absolute_difference_in_changes_between_members_as_percent_of_their_mean_size": 29.3}}}]}